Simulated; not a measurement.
{"material": "P6₃mc MoN(11-20) on C2/c Ta₂O₅(100)", "family": "metals on semiconductors and insulators", "design": {"substrate": "Ta2O5", "film": "MoN", "fit": 1}, "method": "One abrupt interface between two stoichiometric slabs in vacuum, at 0 K, with the film strained to the substrate. Indices are on the axes of each space group's standard setting. Each crystal was relaxed beforehand in r²SCAN+rVV10 in VASP. The learned potential PET-MAD ranked its faces and endings, and with D3 chose the arrangement, and but for magnetic metals and some other magnets set the film's thinning and inner displacements and each slab's far face, which DFT holds as they are. r²SCAN+rVV10 in our DFT code (PAW, 480 eV, dipole correction) relaxed up to 6 Å on each side of the interface, and the same atoms of each slab alone, for up to three pairs of endings. The values are those of the pair with the highest work of separation less the cost of its two cuts, which is the potential's less what the bare slabs gain in DFT. Band edges are those of the unstrained bulk crystals in HSE06, plus any spin–orbit shift from r²SCAN in VASP, lined up by the atoms' potentials in each slab's middle, and followed to the interface along any field there.", "check_against_measurements": {"summary": "The barriers were compared with published measurements on 249 pairs, whatever face was measured and with a pair's two barriers related by its measured gap, and were 0.45 eV off for electrons and 0.53 for holes (root mean square), with the largest misses on wide gaps. Their differences between two substrates under one metal beat predicting none, though for electrons only narrowly without the gaps of over 5 eV, but those between two metals on one substrate didn't: they were 0.44 eV off against 0.38, though 70% of those measured at 0.2 eV or more had the right sign. The works were compared with those of 62 pairs, mostly from liquid drops on ceramics or glass and then raised by 28% (the median by which the solid metals' calculated surface energies exceed their liquids' measured surface tensions), and were 0.76 J/m² too high on average, most of all on nitrides, SiC and diamond, and their differences were worse than predicting none (1.04 against 0.54 J/m²). The dipole is unchecked. Where two metals' barriers were calculated to differ by 0.65 eV or more, the measured difference was typically a third of that, so a ranking of metals is the calculation's, and may not hold in real contacts. The 25 electron barriers that were calculated at 0.6 eV or less, with 1.5 eV or more for holes, were 0.5 eV too low on average. About a fifth of the library was added after this comparison: most of its magnets, ordered alloys and semimetals, every crystal of over 24 atoms, and those with Pr, Nd or a noble gas. Eleven electron barriers with those metals, seven of them Cr's, were then 0.77 eV off, or 0.43 without Cr on BN, which was 2.2 eV too low. Three more were stopped unfinished.", "properties": {"electron barrier": {"bar": "missed, with an error in a change of substrate of 0.63 eV, against a bar of 0.40 and 1.31 for predicting no change", "least_change_taken_as_resolved": "0.65 eV"}, "hole barrier": {"bar": "missed, with an error in a change of substrate of 0.80 eV, against a bar of 0.40 and 1.71 for predicting no change", "least_change_taken_as_resolved": "0.8 eV"}}, "failed": {"a barrier's change between two metals on one substrate": "an error of 0.44 eV, against a bar of 0.40 and 0.38 for predicting no change", "work of separation": "an error in a change of 1.04 J/m², against a bar of 0.45 and 0.54 for predicting no change"}}, "known_limit": "Against measurements of liquid metals on crystals with a gap, this method's works of separation did worse than predicting no change. They are those of ideal, clean faces, and can be many times the measured ones, above all on diamond, SiC and nitrides. Our DFT code often warns that a k-mesh, which is shifted off Γ, lacks the crystal's symmetry. For 107 bulk crystals with that warning, the HSE06 gaps were within 0.1 eV of VASP's. Its effect on the slabs is untested.", "warnings": ["This is the B form of Ta₂O₅, which is made under pressure, and not the form of usual films.", "Nothing tests how far the two crystals would react in time, or whether this interface could be grown. Other faces, endings or oxygen contents can give very different values."], "substrate": {"formula": "Ta2O5", "space_group": "C2/c", "lattice_lengths_A": [12.798, 4.838, 5.511], "face": "(100)", "cells_in_the_ending": 1, "outer_planes_before_relaxing": "O₂, Ta₂ at 0.8 Å, O₂ at 1.2 Å, O₂ at 2.5 Å", "on_the_relaxed_bare_face": "each element's outermost atom lies at a depth of 0.0 Å for O and 0.8 Å for Ta", "hse06_gap_eV": 4.69, "r2scan_rvv10_gap_without_spin_orbit_coupling_eV": 3.68, "spin_orbit_coupling_included": true, "bare_ionisation_energy_eV": 8.86, "bare_electron_affinity_eV": 4.17}, "film": {"formula": "MoN", "space_group": "P6_3mc", "lattice_lengths_A": [5.733, 5.733, 5.637], "face": "(11-20)", "cells_in_the_ending": 1, "outer_planes_before_relaxing": "Mo₄N₄, Mo₄N₄ at 1.4 Å, Mo₄N₄ at 2.9 Å", "on_the_relaxed_bare_face": "each element's outermost atom lies at a depth of 0.0 Å for N and 0.2 Å for Mo", "note": "The lattice lengths are the unstrained crystal's, and the bare levels the strained film's.", "bare_work_function_eV": 4.04}, "fit": "1 cell of MoN(11-20) on 2 of Ta₂O₅(100), with [0001] along [001], in 53.3 Å² and 164 atoms; the film is strained by −2.2% and −2.6% in the plane and +2.8% along its normal", "values": {"electron_barrier_eV": 1.09, "hole_barrier_eV": 3.6, "work_of_separation_J_per_m2": 2.56, "shortest_distance_across_A": 2.04, "interface_dipole_eV": -1.23}, "standard_errors": {"work_of_separation_J_per_m2": 0.03, "electron_barrier_eV": 0.02, "hole_barrier_eV": 0.02, "interface_dipole_eV": 0.04}, "definitions": {"electron_barrier_eV": "The substrate's conduction edge less the Fermi level.", "hole_barrier_eV": "The Fermi level less the substrate's valence edge.", "work_of_separation_J_per_m2": "The energy to part the interface into two relaxed slabs, with the film still strained.", "shortest_distance_across_A": "The shortest distance between an atom of the substrate and one of the film.", "interface_dipole_eV": "How far joining raises the film's levels against the substrate's, from where a common vacuum level puts them.", "standard_errors": "Rough allowances for tied endings, a field in a slab, charge in r²SCAN's bands or a semimetal's gap on the k-mesh. They aren't statistical, and leave out the method's own error."}, "search": ["the learned potential PET-MAD, with D3's dispersion, relaxed 48 placings of 3 pairs of endings, and has a work of separation of 2.56 J/m² for this one", "Ta₂O₅ ends, before relaxing and in one cell of its face, in O₂, Ta₂ at 0.8 Å, O₂ at 1.2 Å, O₂ at 2.5 Å", "MoN ends, before relaxing and in one cell of its face, in Mo₄N₄, Mo₄N₄ at 1.4 Å, Mo₄N₄ at 2.9 Å"], "other_endings": ["in the same DFT with MoN ending in Mo₄N₄, Mo₄N₄ at 1.5 Å, Mo₄N₄ at 3.0 Å, which ranks 0.05 J/m² behind: electron barrier 1.13 eV, hole barrier 3.55 eV, dipole −1.30 eV and work of separation 2.50 J/m², with a bare work function of 4.00 eV for MoN and Mo–O nearest across (its joined cell's furthest atom, of Mo, moved 0.41 Å)", "in the same DFT with MoN ending in Mo₂N₂, Mo₄N₄ at 1.5 Å, Mo₄N₄ at 3.0 Å (the cut goes through a plane of Mo₄N₄, and leaves it partly filled, with Mo₂N₂), which ranks 1.05 J/m² behind: electron barrier 1.02 eV, hole barrier 3.67 eV, dipole −0.86 eV and work of separation 1.53 J/m², with a bare work function of 4.34 eV for MoN and Mo–O nearest across (its joined cell's furthest atom, of Mo, moved 0.47 Å)", "another pair of endings ties with the first, in this ranking or in the potential's alone, so its values could have come first"], "bonding": "shortest distance across 2.04 Å (Mo–O, the film's atom first); contacts within 1.17 times their covalent radii and 0.7 Å of both atoms' shortest: Mo–O 7.5 per nm² at 2.04–2.07 Å, N–Ta 7.5 per nm² at 2.22–2.27 Å", "structure": {"cell_A": [[0.0, 5.511, 0.0], [-9.676, 0.0, 0.0], [0.0, 0.0, 46.08]], "symbols": "O O Ta Ta O O O O O O Ta Ta O O O O Ta Ta O O O O O O Ta Ta O O O O Ta Ta O O O O O O Ta Ta O O O O Ta Ta O O O O O O Ta Ta O O O O Ta Ta O O O O O O Ta Ta O O O O Ta Ta O O O O O O Ta Ta O O Mo Mo N N N N Mo Mo Mo Mo Mo Mo N N N N Mo Mo N N N N Mo Mo Mo Mo Mo Mo N N N N Mo Mo N N N N Mo Mo Mo Mo Mo Mo N N N N Mo Mo N N N N Mo Mo Mo Mo Mo Mo N N N N Mo Mo N N N N Mo Mo Mo Mo Mo Mo N N N N", "substrate_atoms": 84, "positions_from_the_learned_potential_A": [[-4.7, 5.14, 6.83], [-0.15, 2.39, 6.83], [-3.76, 3.65, 7.64], [-1.08, 0.89, 7.64], [-2.57, 2.12, 7.65], [-2.28, 4.88, 7.64], [-0.5, 0.99, 9.43], [-4.35, 3.74, 9.44], [-2.14, 2.86, 10.77], [-2.7, 0.11, 10.77], [-1.19, 1.34, 11.17], [-3.64, 4.09, 11.17], [-0.35, 5.05, 11.98], [-4.49, 2.29, 11.98], [-2.07, 1.22, 13.09], [-2.77, 3.98, 13.09], [-1.23, 4.94, 13.9], [-3.61, 2.19, 13.9], [-0.27, 3.41, 14.29], [-4.56, 0.66, 14.29], [-2.88, 2.55, 15.63], [-1.96, 5.3, 15.63], [-4.56, 4.44, 16.98], [-0.27, 1.68, 16.98], [-3.61, 2.91, 17.36], [-1.23, 0.15, 17.36], [-2.77, 1.12, 18.18], [-2.07, 3.88, 18.18], [-4.48, 2.8, 19.31], [-0.36, 0.05, 19.31], [-3.63, 0.98, 20.06], [-1.2, 3.74, 20.07], [-2.72, 4.96, 20.5], [-2.13, 2.21, 20.51], [-0.55, 4.14, 21.85], [-4.32, 1.38, 21.83], [-2.07, 0.54, 23.36], [-2.76, 3.27, 23.41], [-1.24, 4.36, 23.58], [-3.63, 1.58, 23.55], [-0.3, 2.71, 24.27], [-4.53, 5.43, 24.27], [-9.54, 5.14, 6.83], [-4.99, 2.39, 6.83], [-8.6, 3.65, 7.64], [-5.92, 0.89, 7.64], [-7.41, 2.12, 7.65], [-7.12, 4.88, 7.64], [-5.33, 0.99, 9.43], [-9.18, 3.74, 9.44], [-6.98, 2.86, 10.77], [-7.54, 0.11, 10.77], [-6.03, 1.34, 11.17], [-8.48, 4.09, 11.17], [-5.19, 5.05, 11.98], [-9.33, 2.29, 11.98], [-6.91, 1.22, 13.09], [-7.6, 3.98, 13.09], [-6.07, 4.94, 13.9], [-8.44, 2.19, 13.9], [-5.11, 3.41, 14.29], [-9.4, 0.66, 14.29], [-7.72, 2.55, 15.63], [-6.8, 5.3, 15.63], [-9.4, 4.44, 16.98], [-5.11, 1.68, 16.98], [-8.44, 2.91, 17.36], [-6.07, 0.15, 17.36], [-7.6, 1.12, 18.18], [-6.91, 3.88, 18.18], [-9.33, 2.8, 19.31], [-5.19, 0.04, 19.31], [-8.47, 0.98, 20.06], [-6.04, 3.74, 20.08], [-7.55, 4.97, 20.5], [-6.97, 2.21, 20.5], [-5.39, 4.12, 21.86], [-9.15, 1.37, 21.84], [-6.92, 0.51, 23.41], [-7.62, 3.27, 23.35], [-6.08, 4.32, 23.6], [-8.46, 1.58, 23.55], [-5.14, 2.66, 24.29], [-9.37, 5.46, 24.29], [-7.17, 2.92, 39.06], [-2.34, 0.2, 39.05], [-0.81, 1.61, 39.25], [-8.67, 4.28, 39.23], [-5.64, 1.52, 39.25], [-3.83, 4.36, 39.22], [-2.28, 2.96, 38.99], [-7.13, 0.16, 38.99], [-4.74, 2.94, 38.07], [-4.76, 0.18, 37.73], [-9.58, 0.19, 38.07], [-9.6, 2.94, 37.74], [-1.52, 4.39, 37.73], [-7.97, 1.57, 37.75], [-6.36, 4.25, 37.73], [-3.13, 1.56, 37.75], [-2.27, 2.93, 36.35], [-7.1, 0.2, 36.36], [-5.51, 1.65, 36.37], [-3.98, 4.22, 36.34], [-0.67, 1.47, 36.37], [-8.82, 4.42, 36.35], [-7.2, 2.96, 36.2], [-2.36, 0.17, 36.2], [-9.54, 2.92, 34.99], [-0.04, 0.16, 34.78], [-4.7, 0.21, 34.99], [-4.87, 2.97, 34.77], [-6.42, 4.43, 34.83], [-3.12, 1.69, 34.85], [-1.58, 4.21, 34.82], [-7.97, 1.44, 34.85], [-7.18, 2.93, 33.54], [-2.34, 0.2, 33.54], [-0.71, 1.62, 33.39], [-8.85, 4.27, 33.4], [-5.55, 1.5, 33.39], [-4.01, 4.38, 33.38], [-2.37, 2.96, 33.22], [-7.2, 0.17, 33.23], [-4.68, 2.92, 31.99], [-4.91, 0.16, 31.85], [-9.48, 0.21, 31.98], [-0.05, 2.96, 31.84], [-1.57, 4.47, 31.91], [-7.96, 1.71, 31.92], [-6.43, 4.17, 31.91], [-3.14, 1.43, 31.92], [-2.34, 2.93, 30.56], [-7.18, 0.2, 30.56], [-5.57, 1.63, 30.48], [-4.01, 4.27, 30.46], [-0.73, 1.49, 30.48], [-8.84, 4.36, 30.46], [-7.22, 2.96, 30.26], [-2.39, 0.17, 30.27], [-9.58, 2.91, 29.11], [-0.06, 0.16, 28.99], [-4.73, 0.22, 29.1], [-4.9, 2.97, 28.99], [-6.46, 4.44, 28.93], [-3.16, 1.68, 28.96], [-1.62, 4.21, 28.94], [-8.0, 1.46, 28.95], [-7.21, 2.93, 27.5], [-2.38, 0.19, 27.51], [-0.76, 1.6, 27.58], [-8.88, 4.28, 27.55], [-5.59, 1.5, 27.58], [-4.04, 4.32, 27.56], [-2.4, 2.95, 27.3], [-7.24, 0.17, 27.29], [-4.83, 2.91, 26.28], [-4.84, 0.13, 26.24], [-9.62, 0.21, 26.28], [-0.08, 2.96, 26.23], [-1.6, 4.39, 25.94], [-8.08, 1.63, 25.99], [-6.44, 4.29, 25.92], [-3.25, 1.53, 25.99]], "relaxed_positions_A": [[-4.7, 5.14, 6.83], [-0.15, 2.39, 6.83], [-3.76, 3.65, 7.64], [-1.08, 0.89, 7.64], [-2.57, 2.12, 7.65], [-2.28, 4.88, 7.64], [-0.5, 0.99, 9.43], [-4.35, 3.74, 9.44], [-2.14, 2.86, 10.77], [-2.7, 0.11, 10.77], [-1.19, 1.34, 11.17], [-3.64, 4.09, 11.17], [-0.35, 5.05, 11.98], [-4.49, 2.29, 11.98], [-2.07, 1.22, 13.09], [-2.77, 3.98, 13.09], [-1.23, 4.94, 13.9], [-3.61, 2.19, 13.9], [-0.27, 3.41, 14.29], [-4.56, 0.66, 14.29], [-2.88, 2.55, 15.63], [-1.96, 5.3, 15.63], [-4.56, 4.44, 16.98], [-0.27, 1.68, 16.98], [-3.61, 2.91, 17.36], [-1.23, 0.15, 17.36], [-2.77, 1.12, 18.18], [-2.07, 3.88, 18.18], [-4.48, 2.81, 19.29], [-0.35, 0.06, 19.29], [-3.65, 1.01, 20.1], [-1.19, 3.76, 20.1], [-2.71, 4.99, 20.49], [-2.13, 2.23, 20.49], [-0.51, 4.13, 21.84], [-4.32, 1.38, 21.84], [-2.04, 0.58, 23.27], [-2.78, 3.33, 23.33], [-1.25, 4.41, 23.58], [-3.59, 1.63, 23.59], [-0.38, 2.65, 24.23], [-4.46, 5.4, 24.22], [-9.54, 5.14, 6.83], [-4.99, 2.39, 6.83], [-8.6, 3.65, 7.64], [-5.92, 0.89, 7.64], [-7.41, 2.12, 7.65], [-7.12, 4.88, 7.64], [-5.33, 0.99, 9.43], [-9.18, 3.74, 9.44], [-6.98, 2.86, 10.77], [-7.54, 0.11, 10.77], [-6.03, 1.34, 11.17], [-8.48, 4.09, 11.17], [-5.19, 5.05, 11.98], [-9.33, 2.29, 11.98], [-6.91, 1.22, 13.09], [-7.6, 3.98, 13.09], [-6.07, 4.94, 13.9], [-8.44, 2.19, 13.9], [-5.11, 3.41, 14.29], [-9.4, 0.66, 14.29], [-7.72, 2.55, 15.63], [-6.8, 5.3, 15.63], [-9.4, 4.44, 16.98], [-5.11, 1.68, 16.98], [-8.44, 2.91, 17.36], [-6.07, 0.15, 17.36], [-7.6, 1.12, 18.18], [-6.91, 3.88, 18.18], [-9.32, 2.81, 19.29], [-5.19, 0.06, 19.29], [-8.48, 1.01, 20.1], [-6.02, 3.76, 20.11], [-7.54, 4.99, 20.49], [-6.97, 2.23, 20.49], [-5.36, 4.13, 21.85], [-9.17, 1.37, 21.84], [-6.89, 0.57, 23.33], [-7.63, 3.32, 23.26], [-6.1, 4.38, 23.6], [-8.43, 1.64, 23.58], [-5.22, 2.64, 24.23], [-9.29, 5.4, 24.24], [-7.21, 3.15, 38.95], [-2.38, 0.42, 38.95], [-0.84, 1.83, 39.14], [-8.71, 4.5, 39.12], [-5.68, 1.75, 39.14], [-3.87, 4.59, 39.12], [-2.32, 3.18, 38.89], [-7.16, 0.38, 38.89], [-4.78, 3.16, 37.97], [-4.8, 0.41, 37.63], [-9.61, 0.41, 37.97], [-9.64, 3.17, 37.63], [-1.56, 4.62, 37.62], [-8.0, 1.8, 37.65], [-6.39, 4.47, 37.62], [-3.17, 1.78, 37.64], [-2.3, 3.15, 36.25], [-7.14, 0.42, 36.25], [-5.55, 1.88, 36.26], [-4.02, 4.44, 36.24], [-0.71, 1.7, 36.26], [-8.86, 4.64, 36.24], [-7.24, 3.18, 36.09], [-2.4, 0.39, 36.09], [-9.58, 3.14, 34.89], [-0.07, 0.39, 34.67], [-4.73, 0.44, 34.88], [-4.9, 3.19, 34.66], [-6.45, 4.66, 34.72], [-3.16, 1.91, 34.74], [-1.62, 4.43, 34.72], [-8.0, 1.66, 34.75], [-7.21, 3.15, 33.44], [-2.38, 0.42, 33.43], [-0.75, 1.84, 33.29], [-8.88, 4.49, 33.29], [-5.58, 1.72, 33.28], [-4.04, 4.6, 33.27], [-2.4, 3.18, 33.12], [-7.24, 0.4, 33.13], [-4.71, 3.14, 31.89], [-4.95, 0.39, 31.74], [-9.52, 0.43, 31.88], [-0.09, 3.18, 31.74], [-1.61, 4.69, 31.8], [-7.99, 1.93, 31.81], [-6.47, 4.4, 31.8], [-3.18, 1.65, 31.82], [-2.41, 3.17, 30.44], [-7.21, 0.41, 30.43], [-5.59, 1.85, 30.39], [-4.04, 4.52, 30.39], [-0.75, 1.74, 30.39], [-8.87, 4.58, 30.37], [-7.25, 3.17, 30.14], [-2.4, 0.41, 30.14], [-9.61, 3.14, 28.99], [-0.08, 0.39, 28.92], [-4.79, 0.42, 29.0], [-4.87, 3.18, 28.92], [-6.47, 4.62, 28.82], [-3.19, 1.86, 28.83], [-1.64, 4.43, 28.83], [-8.03, 1.68, 28.83], [-7.26, 3.16, 27.38], [-2.4, 0.4, 27.38], [-0.77, 1.84, 27.48], [-8.89, 4.57, 27.47], [-5.61, 1.77, 27.48], [-4.06, 4.56, 27.46], [-2.42, 3.16, 27.22], [-7.23, 0.4, 27.23], [-4.75, 3.11, 26.19], [-4.94, 0.35, 26.15], [-9.73, 0.38, 26.19], [0.04, 3.13, 26.17], [-1.59, 4.54, 25.8], [-8.09, 1.78, 25.82], [-6.46, 4.46, 25.8], [-3.24, 1.71, 25.82]], "largest_force_eV_per_A": 0.06}, "run_times": ["structure search with the learned potential PET-MAD and D3 (164 atoms): 595 s on 16 vCPUs (AMD EPYC).", "r²SCAN+rVV10 potentials and edges of a bulk crystal in our DFT code (14 atoms): 9 s on 16 vCPUs (Intel Xeon).", "HSE06 band edges of a bulk crystal in our DFT code (14 atoms): 10 s on 16 vCPUs (AMD EPYC).", "r²SCAN+rVV10 relaxation of a slab in our DFT code, 7 runs (80 to 164 atoms): 71 to 1,297 s each on 16 vCPUs (AMD EPYC, Intel Xeon).", "r²SCAN+rVV10 single point of a slab in our DFT code, 6 runs (80 to 164 atoms): 61 to 414 s each on 16 vCPUs (AMD EPYC, Intel Xeon).", "r²SCAN+rVV10 single point of a slab in our DFT code (164 atoms): 391 s on 60 vCPUs (Intel Xeon)."]}